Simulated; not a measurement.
{"formula": "Mg3RhPt2", "space_group": "P-3m1", "property": "plasma frequency and Fermi velocity", "method": {"name": "r²SCAN", "program": "The DFT code and BoltzTraP2 26.3.1", "known_error": "In our tests on 28 metals, its plasma frequencies missed the measured ones by 13% in the median and were mostly too high, most of all in the magnets Fe and FeSn, at 1.7 and 2.6 times the measured."}, "notes": ["BoltzTraP2 interpolated the bands from 303 irreducible k-points. The sums over the Fermi surface are at 300 K, without spin–orbit coupling. The plasma frequency is Drude's, unscreened. All electrons are taken to have one mean free path λ, which isn't calculated. Correlations that make electrons heavier are left out."], "structure": {"cell": {"a": 4.403, "c": 10.78}, "sites": [["Mg", "2c", 0, 0, 0.2477], ["Mg", "2d", "1/3", "2/3", 0.0827], ["Mg", "2d", "1/3", "2/3", 0.5851], ["Rh", "2d", "1/3", "2/3", 0.833], ["Pt", "1a", 0, 0, 0], ["Pt", "1b", 0, 0, 0.5], ["Pt", "2d", "1/3", "2/3", 0.3328]], "relaxed_in": "r²SCAN", "starting_structure": "a guess, made by putting other elements into another crystal's structure, and relaxing or resizing it with learned potentials"}, "values": {"plasma_frequency_eV": 5.47, "rms_fermi_velocity_1e5_m_per_s": 10.2, "resistivity_times_mean_free_path_1e-16_ohm_m2": 17.7, "lowest_plasma_frequency_eV": 5.22, "highest_plasma_frequency_eV": 5.59, "resistivity_times_mean_free_path_along_best_axis_1e-16_ohm_m2": 16.9, "resistivity_times_mean_free_path_along_worst_axis_1e-16_ohm_m2": 19.3}, "ground_state": {"method": "r²SCAN", "program": "dft", "energy_above_hull_meV_per_atom": 0, "magnetic_order": "none"}, "notes_on_the_results": {"notes": ["The plasma frequency is 5.59 eV in the ab plane and 5.22 along c, with a root mean square of 5.47. On their own k-mesh, these sums have 0.17 states per eV and atom at the Fermi level.", "The resistivity times λ is 16.9 × 10⁻¹⁶ Ω m² in the ab plane and 19.3 along c, with a harmonic mean of 17.7."]}, "run_times": {"this_property": ["r²SCAN single point with band energies (12 atoms, 243 k-points, bands at 60 k-points): 19 s on 4 vCPUs (AMD EPYC).", "r²SCAN single point with band energies, 4 runs (12 atoms, 243 k-points): from 10 s (bands at 119 k-points) to 21 s (bands at 320 k-points) on 16 vCPUs (AMD EPYC), summing to 63 s.", "BoltzTraP2, band interpolation and Boltzmann transport, 3 runs (12 atoms, 5 bands): from 10 s (119 irreducible k-points) to 11 s (60 irreducible k-points) on 4 vCPUs (AMD EPYC), summing to 31 s.", "Together these used 20 vCPU-minutes."]}}